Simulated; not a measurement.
{"formula": "Zr4GaGe", "space_group": "I422", "property": "orbital make-up of the electronic states", "method": {"name": "r²SCAN, with Löwdin's projections of the states", "program": "our DFT code", "known_error": "In our tests on 61 crystals, our DFT code and VASP agreed within 0.05 eV on a centre and 1 point on a share nine times in ten, but another choice of orbitals often changes a share by 10 to 60% of itself, and typically moves a centre by 0.1 eV, or by 0.3 for an early metal's d and 0.7 for a metal's p."}, "notes": ["Our DFT code projects the states on free atoms' orbitals, made orthogonal by Löwdin's method, and our own script averages over energy, so counts and shares are approximate.", "A shell's centre is the mean energy of the middle 80% of its filled states, over all its element's atoms, and its marks are the means around their 10% and 90% points. Its count includes its share of the bonds, so a formally empty shell has one too.", "Energies are from the Fermi level, and states are counted down to −17 eV. A shell may have gaps between its marks, so its centre is a mean and needn't be a level. Weight in a distant band can pull a mark far out, and the centre too.", "Densities of states are of both spins, and are converged to about 5%, except beside narrow peaks and in dips. Those at the Fermi level are averaged over about 0.1 eV, so beside a steep edge they take in its tail.", "The rest of the states lies in shells that aren't named, such as most elements' outer s, or in no orbital, as between the atoms. Most metals' empty p shells aren't projected on, so their neighbours' counts and shares take in part of that weight."], "caution": "The crystal's structure or ground state is in some doubt; see the notes after the results.", "values": {"filled_shells": {"Zr 4d": {"electrons_per_atom": 3.0, "centre_eV": -1.21, "lower_mark_eV": -3.9, "upper_mark_eV": -0.3}, "Ga 4s": {"electrons_per_atom": 1.1, "centre_eV": -6.29, "lower_mark_eV": -9.2, "upper_mark_eV": -2.4}, "Ga 4p": {"electrons_per_atom": 2.4, "centre_eV": -2.1, "lower_mark_eV": -6.1, "upper_mark_eV": -0.5}, "Ge 4s": {"electrons_per_atom": 1.3, "centre_eV": -8.73, "lower_mark_eV": -9.7, "upper_mark_eV": -4.3}, "Ge 4p": {"electrons_per_atom": 3.0, "centre_eV": -2.67, "lower_mark_eV": -5.4, "upper_mark_eV": -1.0}}, "states_at_the_fermi_level_per_eV_per_atom": 0.72, "mean_states_per_eV_per_atom_in_ranges_from_the_fermi_level": {"−1.5 to 0 eV": 1.21, "−0.3 to 0 eV": 0.76, "0 to 0.3 eV": 0.57, "0 to 1.5 eV": 0.51}, "shares_at_the_fermi_level_percent": {"Zr 4d": 78, "Ga 4p": 7, "Ge 4p": 4, "the rest": 11}, "states_at_the_fermi_level_per_eV_per_atom_of_its_element": {"Zr 4d": 0.84, "Ga 4s": 0.013, "Ga 4p": 0.32, "Ge 4s": 0.01, "Ge 4p": 0.15}}, "structure": {"cell": {"a": 6.689, "c": 5.413}, "sites": [["Zr", "8j", 0.1549, 0.6549, 0.25], ["Ga", "2a", 0, 0, 0], ["Ge", "2b", 0, 0, 0.5]], "relaxed_in": "r²SCAN", "starting_structure": "a guess, made by putting other elements into another crystal's structure, and relaxing or resizing it with learned potentials"}, "ground_state": {"method": "r²SCAN", "program": "our DFT code", "energy_above_hull_meV_per_atom": 0, "magnetic_order": "none"}, "notes_on_the_results": {"notes": ["Within 1.5 eV of the Fermi level the density of states, per eV and atom and averaged over about 0.1 eV, is highest (1.81) at −0.65 eV. It stays above half of that from −1.18 to −0.28 eV. Within 1.5 eV of the Fermi level it is lowest (0.31) at +0.50 eV.", "The remaining notes are on the crystal's structure and ground state.", "Learned potentials relaxed some other structures of this formula and put them higher, and DFT didn't calculate them, so one may still be lower."]}, "run_times": {"this_property": ["Our DFT code, r²SCAN single point with density of states (6 atoms, 9×9×9 k-mesh, 16×16×16 k-mesh for the density of states): 21 s on 16 vCPUs (AMD EPYC)."]}}